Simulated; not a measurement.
{"formula": "K3GdV2O8", "space_group": "P2_1/m", "property": "magnetic ground state among collinear orders", "method": {"name": "r²SCAN", "program": "dft", "known_error": "On compounds whose moments are Gd's in our tests, it told rightly whether a magnet has a net moment or is an antiferromagnet in 74 of 88, and gave a net moment to 14 of the 68 antiferromagnets. Its competing phases and elements may have used any of our builds. Put on one zero, their energies agreed within 0.13 meV per atom in nine of ten, but about one magnetic run in fifty ended in another state."}, "notes": ["The moments are spins alone, and a site's is that within a sphere whose radius is about 0.4 of its atom's shortest bond.", "This is the lowest state found from ten collinear starts.", "In a wide-gap oxide of Ti, V, Nb, Ta, Mo or W, the gap in r²SCAN is typically 0 to 15% below the measured edge of absorption, by our tests."], "caution": "Some of these results are doubtful; see the notes after them.", "values": {"magnetic_order": "ferromagnetic", "kind_of_order_is_decided_in_this_method": false, "net_moment_μB_per_formula_unit": 7.0, "magnetisation_T": 0.38, "site_moments_μB": {"Gd": 6.86}}, "structure": {"cell": {"a": 7.499, "b": 5.91, "c": 9.796, "beta": 90.73}, "sites": [["K", "2e", -0.0027, 0.25, 0.3085], ["K", "2e", 0.1351, 0.25, 0.9163], ["K", "2e", 0.6886, 0.25, 0.5801], ["Gd", "2e", 0.4917, 0.25, 0.2112], ["V", "2e", 0.2622, 0.25, 0.5898], ["V", "2e", 0.6881, 0.25, 0.9244], ["O", "2e", 0.0391, 0.25, 0.5948], ["O", "2e", 0.3326, 0.25, 0.4237], ["O", "2e", 0.4701, 0.25, -0.0337], ["O", "2e", 0.7952, 0.25, 0.079], ["O", "4f", 0.2602, 0.5123, 0.1685], ["O", "4f", 0.3416, 0.0116, 0.6718]], "relaxed_in": "r²SCAN", "starting_structure": "a guess, made by putting other elements into another crystal's structure, and relaxing or resizing it with learned potentials"}, "ground_state": {"method": "r²SCAN", "program": "dft", "energy_above_hull_meV_per_atom": 0}, "notes_on_the_results": {"notes": ["The lowest orders that were compared lie within 1 meV per magnetic atom of each other, so in this method the crystal would order only below about 10 K, if at all, unless other pairs of spins couple more strongly.", "The crystal's relaxation moved far from the starting structure.", "The magnetic order is undecided, since the lowest states are too close to rank with confidence. One of them has opposed spins and no net moment, and the values are for another."]}}